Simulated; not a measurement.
{"series": "Ordered monolayers: R–COOH → RCOO* + H*; bare monoclinic HfO₂(001); 1.90 molecules per nm²", "what_changes": "the tail", "about": "These values are gathered from the members' own records, and the series may have further members that aren't given here. A pair of members is compared in the methods that have both. The methods disagree on it if two put it in opposite orders, each by more than any stated margin, and it's otherwise too close to tell if one is within that margin. Signs are counted likewise. A percentage is null where the mean size is within the margin. Agreement between methods doesn't show that they're right.", "quantities": [{"quantity": "the energy of the equation, per molecule, in eV", "methods_and_checks": ["Plane-wave PAW DFT in VASP 6.6.1, at 0 K with no vibrations. rev-vdW-DF2 relaxed the structures, and r²SCAN+rVV10, optB88-vdW and BEEF-vdW are single points on those. These calculations missed our marks against measured monolayers, as their changes of work function are off by 69 to 87%, mostly too negative, and their energies are unchecked. A second, harder search of 55 random layers found a packing over 0.1 eV lower for 3 of them, by up to 0.3 eV (16%). It moved their changes of work function, which depend strongly on the packing, by about 0.14 eV (12%) on average, and by up to 1.6 eV."], "members": [{"member": "R = 1H,1H,2H,2H-perfluorohexyl", "note": "One of the face's O has moved by 1.9 Å under the layer, and the values include that change of the face.", "rev-vdW-DF2": -3.16, "r²SCAN+rVV10": -3.54, "optB88-vdW": -3.57, "BEEF-vdW": -2.8}, {"member": "R = pentafluorophenyl", "rev-vdW-DF2": -3.0, "r²SCAN+rVV10": -3.4, "optB88-vdW": -3.3, "BEEF-vdW": -2.46}, {"member": "R = 1H,1H,2H,2H-perfluorodecyl", "note": "One of the face's O has moved by 1.9 Å under the layer, and the values include that change of the face.", "rev-vdW-DF2": -3.34, "r²SCAN+rVV10": -3.75, "optB88-vdW": -3.92, "BEEF-vdW": -3.12}], "agreement": {"margin": 0.1, "all methods": {"on_each_member's_sign": {"agree": 3, "disagree": 0}, "on_each_pair's_order": {"agree": 3, "disagree": 0}}, "r²SCAN+rVV10 against rev-vdW-DF2": {"on_each_member's_sign": {"agree": 3, "disagree": 0}, "on_each_pair's_order": {"agree": 3, "disagree": 0}, "mean_difference": -0.397, "mean_absolute_difference_as_percent_of_the_mean_size": 12.5, "mean_absolute_difference_in_changes_between_members_as_percent_of_their_mean_size": 8.8}, "optB88-vdW against rev-vdW-DF2": {"on_each_member's_sign": {"agree": 3, "disagree": 0}, "on_each_pair's_order": {"agree": 3, "disagree": 0}, "mean_difference": -0.43, "mean_absolute_difference_as_percent_of_the_mean_size": 13.6, "mean_absolute_difference_in_changes_between_members_as_percent_of_their_mean_size": 82.4}, "BEEF-vdW against rev-vdW-DF2": {"on_each_member's_sign": {"agree": 3, "disagree": 0}, "on_each_pair's_order": {"agree": 3, "disagree": 0}, "mean_difference": 0.373, "mean_absolute_difference_as_percent_of_the_mean_size": 11.8, "mean_absolute_difference_in_changes_between_members_as_percent_of_their_mean_size": 94.1}}}, {"quantity": "the change of work function, in eV", "methods_and_checks": ["Plane-wave PAW DFT in VASP 6.6.1, at 0 K with no vibrations. rev-vdW-DF2 relaxed the structures, and r²SCAN+rVV10, optB88-vdW and BEEF-vdW are single points on those. These calculations missed our marks against measured monolayers, as their changes of work function are off by 69 to 87%, mostly too negative, and their energies are unchecked. A second, harder search of 55 random layers found a packing over 0.1 eV lower for 3 of them, by up to 0.3 eV (16%). It moved their changes of work function, which depend strongly on the packing, by about 0.14 eV (12%) on average, and by up to 1.6 eV."], "members": [{"member": "R = 1H,1H,2H,2H-perfluorohexyl", "note": "One of the face's O has moved by 1.9 Å under the layer, and the values include that change of the face.", "rev-vdW-DF2": -0.57, "r²SCAN+rVV10": -0.57, "optB88-vdW": -0.57, "BEEF-vdW": -0.53}, {"member": "R = pentafluorophenyl", "rev-vdW-DF2": -0.96, "r²SCAN+rVV10": -0.98, "optB88-vdW": -0.96, "BEEF-vdW": -0.91}, {"member": "R = 1H,1H,2H,2H-perfluorodecyl", "note": "One of the face's O has moved by 1.9 Å under the layer, and the values include that change of the face.", "rev-vdW-DF2": -0.57, "r²SCAN+rVV10": -0.58, "optB88-vdW": -0.57, "BEEF-vdW": -0.53}], "agreement": {"margin": 0.3, "all methods": {"on_each_member's_sign": {"agree": 3, "disagree": 0}, "on_each_pair's_order": {"agree": 2, "disagree": 0, "too_close_to_tell": 1}}, "r²SCAN+rVV10 against rev-vdW-DF2": {"on_each_member's_sign": {"agree": 3, "disagree": 0}, "on_each_pair's_order": {"agree": 2, "disagree": 0, "too_close_to_tell": 1}, "mean_difference": -0.01, "mean_absolute_difference_as_percent_of_the_mean_size": 1.4, "mean_absolute_difference_in_changes_between_members_as_percent_of_their_mean_size": null}, "optB88-vdW against rev-vdW-DF2": {"on_each_member's_sign": {"agree": 3, "disagree": 0}, "on_each_pair's_order": {"agree": 2, "disagree": 0, "too_close_to_tell": 1}, "mean_difference": 0.0, "mean_absolute_difference_as_percent_of_the_mean_size": 0.0, "mean_absolute_difference_in_changes_between_members_as_percent_of_their_mean_size": null}, "BEEF-vdW against rev-vdW-DF2": {"on_each_member's_sign": {"agree": 3, "disagree": 0}, "on_each_pair's_order": {"agree": 2, "disagree": 0, "too_close_to_tell": 1}, "mean_difference": 0.0433, "mean_absolute_difference_as_percent_of_the_mean_size": 6.2, "mean_absolute_difference_in_changes_between_members_as_percent_of_their_mean_size": null}}}]}